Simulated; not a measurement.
{"material": "I-42d CuGaS₂(110) on Pm-3m LaAlO₃(110)", "family": "junctions of semiconductors and insulators", "design": {"substrate": "LaAlO3 Pm-3m", "film": "CuGaS2", "fit": 1}, "method": "One abrupt interface between two stoichiometric slabs in vacuum, at 0 K, with the film strained to the substrate. Indices are on the axes of each space group's standard setting. Each crystal was relaxed beforehand in r²SCAN+rVV10 in VASP. The learned potential PET-MAD ranked its faces and endings, and with D3 chose the arrangement, and but for magnetic metals and some other magnets set the film's thinning and inner displacements and each slab's far face, which DFT holds as they are. r²SCAN+rVV10 in our DFT code (PAW, 480 eV, dipole correction) relaxed up to 6 Å on each side of the interface, and the same atoms of each slab alone, for up to three pairs of endings. The values are those of the pair with the highest work of separation less the cost of its two cuts, which is the potential's less what the bare slabs gain in DFT. Band edges are those of the unstrained bulk crystals in HSE06, plus any spin–orbit shift from r²SCAN in VASP, lined up by the atoms' potentials in each slab's middle, and followed to the interface along any field there.", "check_against_measurements": {"summary": "The valence offsets were compared with published measurements on 103 pairs, whatever face was measured, and the conduction offsets on 40, many of them derived from measured gaps. They were 0.91 and 0.93 eV off (root mean square). Half of the valence offsets were within 0.38 eV, but 19 missed by over 1 eV, and the worst by 3.9 eV. Sorted afterwards, those with a face that is said to be made neutral by a partly filled plane, or with a warning of a field, did no better than predicting no change, and those with a gap of over 6 eV were about 1.2 eV off. The work and the dipole are unchecked. About a fifth of the library was added after this comparison: most of its magnets, ordered alloys and semimetals, every crystal of over 24 atoms, and those with Pr, Nd or a noble gas.", "properties": {"valence offset": {"bar": "missed, with a mean error in a change of 0.92 eV, against a bar of 0.35 and 1.76 for predicting no change", "least_change_taken_as_resolved": "0.95 eV"}, "conduction offset": {"bar": "missed, with a mean error in a change of 0.70 eV, against a bar of 0.35 and 1.42 for predicting no change", "least_change_taken_as_resolved": "0.95 eV"}}}, "known_limit": "Our DFT code often warns that a k-mesh, which is shifted off Γ, lacks the crystal's symmetry. For 107 bulk crystals with that warning, the HSE06 gaps were within 0.1 eV of VASP's. Its effect on the slabs is untested.", "warnings": ["Nothing tests how far the two crystals would react in time, or whether this interface could be grown. Other faces, endings or oxygen contents can give very different values."], "caution": "Some of these results are doubtful; see the notes after them.", "substrate": {"formula": "LaAlO3", "space_group": "Pm-3m", "lattice_lengths_A": [3.775, 3.775, 3.775], "face": "(110)", "cells_in_the_ending": 1, "outer_planes_before_relaxing": "O, LaAlO at 1.3 Å, O₂ at 2.7 Å (the cut goes through a plane of O₂, and leaves it partly filled, with O)", "on_the_relaxed_bare_face": "each element's outermost atom lies at a depth of 0.0 Å for O, 0.9 Å for La and 1.1 Å for Al", "hse06_gap_eV": 4.87, "r2scan_rvv10_gap_without_spin_orbit_coupling_eV": 4.0, "spin_orbit_coupling_included": true, "bare_ionisation_energy_eV": 7.39, "bare_electron_affinity_eV": 2.52}, "film": {"formula": "CuGaS2", "space_group": "I-42d", "lattice_lengths_A": [5.306, 5.306, 10.462], "face": "(110)", "cells_in_the_ending": 1, "outer_planes_before_relaxing": "CuGaS₂, CuGaS₂ at 1.9 Å", "on_the_relaxed_bare_face": "each element's outermost atom lies at a depth of 0.0 Å for S, 0.8 Å for Cu and 0.8 Å for Ga", "note": "The lattice lengths are the unstrained crystal's, and the bare levels the strained film's.", "hse06_gap_eV": 2.18, "r2scan_rvv10_gap_without_spin_orbit_coupling_eV": 1.28, "spin_orbit_coupling_included": true, "bare_ionisation_energy_eV": 6.04, "bare_electron_affinity_eV": 3.85}, "fit": "1 cell of CuGaS₂(110) on 2 of LaAlO₃(110), with [1-11] along [1-11], in 40.3 Å² and 118 atoms; the film is strained by +2.1% and +0.6% in the plane and −1.1% along its normal", "values": {"valence_offset_eV": 2.76, "conduction_offset_eV": 0.08, "work_of_separation_J_per_m2": 1.35, "shortest_distance_across_A": 1.89, "interface_dipole_eV": 1.4, "alignment": "between types I and II, as the two conduction edges are nearly level"}, "standard_errors": {}, "definitions": {"valence_offset_eV": "The film's valence edge less the substrate's.", "conduction_offset_eV": "The film's conduction edge less the substrate's.", "work_of_separation_J_per_m2": "The energy to part the interface into two relaxed slabs, with the film still strained.", "shortest_distance_across_A": "The shortest distance between an atom of the substrate and one of the film.", "interface_dipole_eV": "How far joining raises the film's levels against the substrate's, from where a common vacuum level puts them."}, "search": ["the learned potential PET-MAD, with D3's dispersion, relaxed 32 placings, and has a work of separation of 1.42 J/m² for this one", "LaAlO₃ ends, before relaxing and in one cell of its face, in O, LaAlO at 1.3 Å, O₂ at 2.7 Å (the cut goes through a plane of O₂, and leaves it partly filled, with O)", "CuGaS₂ ends, before relaxing and in one cell of its face, in CuGaS₂, CuGaS₂ at 1.9 Å"], "other_endings": [], "bonding": "shortest distance across 1.89 Å (Ga–O, the film's atom first); contacts within 1.17 times their covalent radii and 0.7 Å of both atoms' shortest: Ga–O 2.5 per nm² at 1.89 Å, Cu–O 2.5 per nm² at 2.10 Å, S–La 5.0 per nm² at 2.97–3.09 Å", "structure": {"cell_A": [[3.775, 5.338, 0.0], [-3.775, 5.338, 0.0], [0.0, 0.0, 53.76]], "symbols": "O La Al O O O La Al O O O La Al O O O La Al O O O La Al O O O La Al O O O La Al O O O La Al O O O La Al O O O La Al O O O La Al O O O La Al O O O La Al O O O La Al O O S Cu Ga S S Cu Ga S S Cu Ga S S Cu Ga S S Cu Ga S S Cu Ga S S Cu Ga S S Cu Ga S S Cu Ga S S Cu Ga S S Cu Ga S S Cu Ga S", "substrate_atoms": 70, "positions_from_the_learned_potential_A": [[1.89, 4.32, 6.66], [0.0, 5.28, 7.63], [1.89, 2.82, 7.74], [0.0, 2.53, 7.56], [-1.89, 6.62, 8.87], [1.89, 3.9, 9.19], [-0.0, 2.65, 10.37], [1.89, 5.34, 10.35], [0.0, 5.36, 10.35], [1.89, 4.06, 11.76], [-1.89, 6.72, 11.64], [0.0, 0.0, 13.02], [1.89, 2.67, 13.02], [0.0, 2.67, 13.02], [-1.89, 6.67, 14.36], [1.89, 4.0, 14.36], [-0.0, 2.67, 15.69], [-1.89, 5.34, 15.69], [0.0, 0.0, 15.69], [1.89, 4.0, 17.03], [-1.89, 6.67, 17.03], [0.0, 0.0, 18.36], [-1.89, 8.01, 18.36], [-0.0, 2.67, 18.36], [-1.88, 6.73, 19.77], [1.88, 4.06, 19.62], [0.01, 2.67, 20.98], [-1.89, 5.34, 21.06], [0.0, 0.02, 21.02], [1.91, 3.86, 22.16], [-1.89, 6.49, 22.61], [-0.02, 10.55, 23.83], [1.89, 2.73, 23.56], [-0.0, 2.63, 23.52], [1.88, 4.11, 24.77], [-1.89, 4.32, 6.66], [0.0, 10.61, 7.63], [-1.89, 2.82, 7.74], [0.0, 7.87, 7.56], [1.89, 6.62, 8.87], [-1.89, 3.9, 9.19], [-0.0, 7.99, 10.37], [-1.89, 5.34, 10.35], [0.0, 0.02, 10.35], [-1.89, 4.06, 11.76], [1.89, 6.72, 11.64], [0.0, 5.34, 13.02], [1.89, 8.01, 13.02], [-0.0, 8.01, 13.02], [1.89, 6.67, 14.36], [-1.89, 4.0, 14.36], [0.0, 8.01, 15.69], [1.89, 5.34, 15.69], [0.0, 5.34, 15.69], [-1.89, 4.0, 17.03], [1.89, 6.67, 17.03], [0.0, 5.34, 18.36], [1.89, 8.01, 18.36], [0.0, 8.01, 18.36], [1.88, 6.73, 19.77], [-1.88, 4.05, 19.65], [-0.01, 8.01, 20.98], [1.89, 5.33, 21.04], [0.0, 5.35, 21.05], [-1.91, 3.91, 22.24], [1.89, 6.46, 22.62], [0.02, 5.21, 23.79], [-1.89, 2.69, 23.54], [0.0, 7.92, 23.58], [-1.87, 3.88, 24.95], [1.97, 4.14, 46.79], [0.0, 5.14, 46.28], [0.18, 10.42, 46.26], [-1.81, 4.18, 47.1], [0.07, 6.92, 44.93], [-1.89, 3.08, 45.11], [1.9, 2.81, 44.95], [-0.03, 1.57, 44.96], [-1.83, 4.21, 43.1], [0.04, 0.17, 43.13], [0.07, 5.53, 43.1], [1.93, 4.18, 43.08], [0.05, 1.53, 41.24], [1.93, 2.84, 41.24], [-1.84, 2.85, 41.24], [0.05, 6.87, 41.24], [1.94, 4.2, 39.39], [0.05, 5.51, 39.39], [0.05, 0.18, 39.38], [-1.84, 4.2, 39.38], [0.05, 6.87, 37.53], [-1.84, 2.84, 37.53], [1.93, 2.85, 37.53], [0.05, 1.53, 37.53], [-1.84, 4.2, 35.68], [0.05, 0.17, 35.68], [0.05, 5.52, 35.67], [1.93, 4.2, 35.67], [0.05, 1.53, 33.82], [1.93, 2.84, 33.82], [-1.84, 2.85, 33.82], [0.05, 6.87, 33.81], [1.94, 4.2, 31.97], [0.05, 5.51, 31.97], [0.05, 0.18, 31.96], [-1.84, 4.2, 31.96], [0.05, 6.87, 30.13], [-1.83, 2.83, 30.11], [1.93, 2.85, 30.09], [0.05, 1.53, 30.11], [-1.85, 4.23, 28.3], [0.02, 0.19, 28.24], [0.06, 5.52, 28.27], [1.93, 4.19, 28.24], [0.04, 1.46, 26.37], [1.9, 2.78, 26.39], [-1.75, 2.84, 26.51], [0.06, 6.87, 26.43]], "relaxed_positions_A": [[1.89, 4.32, 6.66], [0.0, 5.28, 7.63], [1.89, 2.82, 7.74], [0.0, 2.53, 7.56], [-1.89, 6.62, 8.87], [1.89, 3.9, 9.19], [-0.0, 2.65, 10.37], [1.89, 5.34, 10.35], [0.0, 5.36, 10.35], [1.89, 4.06, 11.76], [-1.89, 6.72, 11.64], [0.0, 0.0, 13.02], [1.89, 2.67, 13.02], [0.0, 2.67, 13.02], [-1.89, 6.67, 14.36], [1.89, 4.0, 14.36], [0.0, 2.67, 15.69], [-1.89, 5.34, 15.69], [0.0, 0.0, 15.69], [1.89, 4.0, 17.03], [-1.89, 6.67, 17.03], [0.0, 0.0, 18.36], [-1.89, 8.01, 18.36], [0.0, 2.67, 18.36], [-1.88, 6.73, 19.78], [1.88, 4.07, 19.62], [0.01, 2.66, 21.0], [-1.89, 5.33, 21.06], [-0.0, 0.03, 21.01], [1.91, 3.85, 22.16], [-1.89, 6.49, 22.61], [-0.01, 10.56, 23.87], [1.88, 2.74, 23.58], [-0.0, 2.64, 23.52], [1.88, 4.11, 24.78], [-1.89, 4.32, 6.66], [0.0, 10.61, 7.63], [-1.89, 2.82, 7.74], [0.0, 7.87, 7.56], [1.89, 6.62, 8.87], [-1.89, 3.9, 9.19], [-0.0, 7.99, 10.37], [-1.89, 5.34, 10.35], [0.0, 0.02, 10.35], [-1.89, 4.06, 11.76], [1.89, 6.72, 11.64], [0.0, 5.34, 13.02], [1.89, 8.01, 13.02], [0.0, 8.01, 13.02], [1.89, 6.67, 14.36], [-1.89, 4.0, 14.36], [0.0, 8.01, 15.69], [1.89, 5.34, 15.69], [0.0, 5.34, 15.69], [-1.89, 4.0, 17.03], [1.89, 6.67, 17.03], [0.0, 5.34, 18.36], [1.89, 8.01, 18.36], [0.0, 8.01, 18.36], [1.88, 6.73, 19.78], [-1.88, 4.06, 19.65], [-0.01, 8.0, 21.0], [1.89, 5.32, 21.05], [0.0, 5.35, 21.05], [-1.91, 3.9, 22.24], [1.9, 6.46, 22.63], [0.02, 5.23, 23.82], [-1.88, 2.71, 23.55], [0.01, 7.93, 23.58], [-1.87, 3.9, 24.95], [1.96, 4.14, 46.8], [-0.0, 5.14, 46.29], [0.17, 10.42, 46.28], [-1.81, 4.18, 47.11], [0.07, 6.92, 44.94], [-1.9, 3.08, 45.12], [1.9, 2.81, 44.96], [-0.03, 1.57, 44.97], [-1.83, 4.21, 43.11], [0.03, 0.17, 43.14], [0.07, 5.53, 43.11], [1.93, 4.18, 43.09], [0.04, 1.53, 41.26], [1.93, 2.84, 41.25], [-1.84, 2.85, 41.25], [0.04, 6.87, 41.25], [1.93, 4.2, 39.4], [0.04, 5.51, 39.4], [0.04, 0.18, 39.4], [-1.84, 4.2, 39.39], [0.04, 6.87, 37.55], [-1.85, 2.84, 37.54], [1.93, 2.85, 37.54], [0.04, 1.53, 37.54], [-1.84, 4.2, 35.69], [0.04, 0.17, 35.69], [0.04, 5.52, 35.69], [1.93, 4.2, 35.68], [0.04, 1.53, 33.84], [1.93, 2.84, 33.83], [-1.84, 2.85, 33.83], [0.04, 6.87, 33.83], [1.93, 4.2, 31.98], [0.04, 5.51, 31.98], [0.04, 0.18, 31.98], [-1.84, 4.2, 31.97], [0.05, 6.87, 30.13], [-1.84, 2.83, 30.13], [1.92, 2.85, 30.12], [0.04, 1.52, 30.12], [-1.86, 4.24, 28.32], [0.0, 0.19, 28.24], [0.05, 5.52, 28.29], [1.92, 4.18, 28.25], [0.0, 1.47, 26.38], [1.88, 2.76, 26.39], [-1.77, 2.87, 26.53], [0.07, 6.88, 26.43]], "largest_force_eV_per_A": 0.04}, "notes_on_the_results": {"warnings": ["LaAlO₃'s bare levels, and so the dipole, are those of its partly filled plane, and may be far from a real surface's. So may the line-up, where the crystals hardly bond."]}, "run_times": ["structure search with the learned potential PET-MAD and D3 (118 atoms): 170 s on 16 vCPUs (Intel Xeon).", "r²SCAN+rVV10 potentials and edges of a bulk crystal in our DFT code, 2 runs (5 to 8 atoms): 4 to 7 s each on 16 vCPUs (AMD EPYC).", "HSE06 band edges of a bulk crystal in our DFT code, 2 runs (5 to 8 atoms): 5 to 11 s each on 16 vCPUs (AMD EPYC).", "r²SCAN+rVV10 relaxation of a slab in our DFT code, 3 runs (48 to 118 atoms): 91 to 397 s each on 16 vCPUs (AMD EPYC, Intel Xeon).", "r²SCAN+rVV10 single point of a slab in our DFT code, 3 runs (48 to 118 atoms): 47 to 239 s each on 16 vCPUs (Intel Xeon)."]}